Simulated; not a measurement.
{"formula": "Rb5PTe", "space_group": "P4/mmm", "property": "orbital make-up of the electronic states", "method": {"name": "r²SCAN+rVV10, with Löwdin's projections of the states", "program": "our DFT code", "known_error": "In our tests on 61 crystals, our DFT code and VASP agreed within 0.05 eV on a centre and 1 point on a share nine times in ten, but another choice of orbitals often changes a share by 10 to 60% of itself, and typically moves a centre by 0.1 eV, or by 0.3 for an early metal's d and 0.7 for a metal's p."}, "notes": ["Our DFT code projects the states on free atoms' orbitals, made orthogonal by Löwdin's method, and our own script averages over energy, so counts and shares are approximate.", "A shell's centre is the mean energy of the middle 80% of its filled states, over all its element's atoms, and its marks are the means around their 10% and 90% points. Its count includes its share of the bonds, so a formally empty shell has one too.", "Energies are from the valence-band top, and states are counted down to −17 eV. A shell may have gaps between its marks, so its centre is a mean and needn't be a level. Weight in a distant band can pull a mark far out, and the centre too.", "The shares of the highest filled and the lowest empty state are means over any states that are degenerate with them. Those within 0.3 eV can differ, since a flatter band nearby can outweigh that state.", "These states are calculated without spin–orbit coupling, which would split Rb 4p and Te 5p."], "caution": "Some of these results are doubtful; see the notes after them.", "structure": {"cell": {"a": 5.719, "c": 8.826}, "sites": [["Rb", "1a", 0, 0, 0], ["Rb", "4i", 0, 0.5, 0.295], ["P", "1b", 0, 0, 0.5], ["Te", "1c", 0.5, 0.5, 0]], "relaxed_in": "r²SCAN+rVV10", "starting_structure": "a guess, made by putting other elements into another crystal's structure, and relaxing or resizing it with learned potentials"}, "values": {"filled_shells": {"Rb 4p": {"electrons_per_atom": 6.0, "centre_eV": -12.58, "lower_mark_eV": -13.7, "upper_mark_eV": -12.2}, "P 3p": {"electrons_per_atom": 4.8, "centre_eV": -0.46, "lower_mark_eV": -0.8, "upper_mark_eV": -0.2}, "Te 5s": {"electrons_per_atom": 1.9, "centre_eV": -10.67, "lower_mark_eV": -11.0, "upper_mark_eV": -10.6}, "Te 5p": {"electrons_per_atom": 5.3, "centre_eV": -2.33, "lower_mark_eV": null, "upper_mark_eV": -2.1}}, "shares_within_0.3_eV_of_the_valence_band_top_percent": {"P 3p": 88, "the rest": 11}, "shares_within_0.3_eV_of_the_conduction_band_bottom_percent": {"Te 5s": 8, "P 3p": 7, "Te 5p": 2, "the rest": 83}, "shares_of_the_highest_filled_state_percent": {"P 3p": 94, "the rest": 6}, "shares_of_the_lowest_empty_state_percent": {"Te 5s": 9, "the rest": 91}}, "ground_state": {"method": "r²SCAN+rVV10", "program": "our DFT code", "energy_above_hull_meV_per_atom": 0, "magnetic_order": "none"}, "notes_on_the_results": {"notes": ["Part of Te 5p lies far down, among the s bands, which pull its lower mark down to −2.6 eV, so that isn't given as a value.", "The highest energy at which Rb 4p holds most of the states is −12.05 eV, and the next band begins 1.30 eV above that.", "The rest of the states lies in shells that aren't named, such as most elements' outer s, or in no orbital, as between the atoms. At the conduction-band bottom it is so large that the named shells are a poor description. Most metals' empty p shells aren't projected on, so their neighbours' counts and shares take in part of that weight.", "The remaining notes are on the crystal's structure and ground state.", "In r²SCAN+rVV10, a gap as narrow as this crystal's is often half the real one, or less."]}, "run_times": {"this_property": ["Our DFT code, r²SCAN+rVV10 single point with density of states (7 atoms, 100 k-points, 700-point k-mesh for the density of states): 19 s on 16 vCPUs (Intel Xeon)."]}}